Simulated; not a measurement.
{"title": "Mg dissolved in Ta₂AlC", "series": ["Guests in Ta₂AlC, between the sites", "Guests in Ta₂AlC, on the Al site", "Guests in Ta₂AlC, on the Ta site", "Mg in conducting carbides, between the sites", "Mg in conducting carbides, on a metal's site"], "method": "Plane-wave PAW DFT in our DFT code, in a neutral periodic cell of the ideal crystal, of fixed size, at 0 K, with no zero-point energy or spin–orbit coupling. The learned potential PET-OMat-S 1.0 proposed starting structures, and gives none of the values. r²SCAN relaxed them with quicker settings: a 2×2×2 k-mesh, a smearing of 0.2 eV, coarser grids, larger cores for a host's late metals, and plane waves that fade out around 390 eV. r²SCAN's energies are single points at those structures, on a 6×6×5 mesh (interpolated from a coarser one) with that cutoff at 390 eV and a search for lower electronic and magnetic states, and are extrapolated from a smearing of 0.1 eV to none. PBEsol, RPBE and optB86b-vdW gave single points on the coarse mesh, with spin only where r²SCAN has moments and with those structures stretched to each one's own lattice, and take r²SCAN's correction for the mesh. Tantalum has 13 valence electrons.", "definitions": "A solution energy is that of putting one guest atom in the crystal, and is positive where that costs energy. The guest comes from hexagonal close-packed Mg. A removed host atom joins its own pure element (body-centred cubic Ta; face-centred cubic Al; diamond), so energies for different sites aren't for one equilibrium. A relaxation volume is by how much the defect would swell the crystal at a fixed shape (which the bulk modulus also assumes), from the cell's pressure. The strain energy is roughly what that swelling would take off the solution energy, and hasn't been taken off.", "known_errors": "These solution energies haven't been checked against measurements. In tests, a final mesh 1.6 times as dense moved 9 solution energies by 0.03 eV on average (0.9% of their size, and 0.06 eV at most). Cells of twice the size moved 15 solution energies by 0.05 eV on average (1.4% of their size, and 0.19 eV at most). VASP in our DFT code's place moved 9 solution energies by 0.01 eV on average (0.3% of their size, and 0.03 eV at most).", "host": {"name": "Ta₂AlC", "structure": "layered MAX phase", "space_group": "P6_3/mmc (194)", "r²SCAN lattice constants, Å": [3.076, 3.076, 13.93], "r²SCAN bulk modulus, GPa": 205, "supercell": "128 sites, at least 12.3 Å from their images", "formation energy, eV per atom": {"r²SCAN": -0.62, "PBEsol": -0.58, "RPBE": -0.56, "optB86b-vdW": -0.57}}, "sites": {"on the Ta site": {"solution energy, eV": {"against pure Ta": {"r²SCAN": 1.5, "PBEsol": 1.69, "RPBE": 1.51, "optB86b-vdW": 1.54}}, "agreement": "r²SCAN, PBEsol, RPBE and optB86b-vdW put it from 1.50 to 1.69 eV, a spread of 13% of r²SCAN's value.", "in r²SCAN": {"guest's nearest atoms' distances, Å": {"C": [2.23, 2.23, 2.23], "Al": [2.83, 2.83, 2.83]}, "guest's moment, μB": 0.0, "relaxation volume, Å³": 1.8, "those distances in the perfect crystal, Å": {"C": [2.18, 2.18, 2.18]}, "guest's distance from the site, Å": 0.04, "largest move of a host atom, Å": 0.04, "strain energy of the fixed cell, eV": 0.0, "atoms around the guest (x y z from it, Å)": "C 0.00 -1.81 -1.31; C 1.57 0.91 -1.31; C -1.57 0.91 -1.31; Al -1.54 -0.89 2.20; Al 1.54 -0.89 2.20; Al 0.00 1.79 2.20; Ta 1.54 2.64 -0.05; Ta -1.54 2.64 -0.06; Ta -3.06 0.01 -0.06; Ta 3.06 0.01 -0.06; Ta -1.52 -2.66 -0.06; Ta 1.52 -2.66 -0.06; Ta 1.52 -0.87 -2.54; Ta -1.52 -0.87 -2.54; Ta 0.00 1.77 -2.54"}}, "on the Al site": {"solution energy, eV": {"against pure Al": {"r²SCAN": 0.91, "PBEsol": 0.94, "RPBE": 0.88, "optB86b-vdW": 0.92}}, "agreement": "r²SCAN, PBEsol, RPBE and optB86b-vdW put it from 0.88 to 0.94 eV, a spread of 7% of r²SCAN's value.", "in r²SCAN": {"guest's nearest atoms' distances, Å": {"Ta": [2.88, 2.88, 2.88, 2.88, 2.89, 2.89], "Al": [3.05, 3.05, 3.05, 3.05, 3.06, 3.06]}, "guest's moment, μB": 0.0, "relaxation volume, Å³": 3.7, "those distances in the perfect crystal, Å": {"Ta": [2.85, 2.85, 2.85, 2.85, 2.85, 2.85], "Al": [3.08, 3.08, 3.08, 3.08, 3.08, 3.08]}, "guest's distance from the site, Å": 0.0, "largest move of a host atom, Å": 0.04, "strain energy of the fixed cell, eV": 0.0, "atoms around the guest (x y z from it, Å)": "Ta -1.55 0.89 -2.26; Ta 1.55 0.89 2.26; Ta -1.55 0.89 2.26; Ta 1.55 0.89 -2.26; Ta 0.00 -1.80 -2.26; Ta 0.00 -1.80 2.26; Al -3.05 0.02 0.00; Al 3.05 0.02 0.00; Al 1.51 -2.66 0.00; Al -1.54 2.64 0.00; Al -1.51 -2.66 0.00; Al 1.55 2.64 0.00"}}, "added, as an interstitial": {"solution energy, eV": {"r²SCAN": 2.99, "PBEsol": 2.97, "RPBE": 2.94, "optB86b-vdW": 2.89}, "agreement": "r²SCAN, PBEsol, RPBE and optB86b-vdW put it from 2.89 to 2.99 eV, a spread of 3% of r²SCAN's value.", "in r²SCAN": {"form": "The guest is on a site of Al, 0.02 Å from its centre. Empty or shared site: Al (3.1 Å from the guest). An atom of Al (2.8 Å from the guest) lies off the sites, 2.37 Å from an atom of Al. An atom of Al (4.7 Å from the guest) lies off the sites, 2.37 Å from an atom of Al.", "guest's nearest atoms' distances, Å": {"Al": [2.82, 2.87, 3.02, 3.06, 3.07, 3.11], "Ta": [2.89, 2.89, 2.9, 2.9, 2.92, 2.92]}, "guest's moment, μB": 0.0, "relaxation volume, Å³": 15.7, "atoms around the guest (x y z from it, Å)": "Al -1.92 -2.06 0.00; Al 1.38 2.51 0.00; Ta 1.57 -0.87 2.27; Ta 1.57 -0.87 -2.27; Ta -1.53 -0.83 -2.32; Ta -1.53 -0.83 2.32; Ta 0.00 1.80 2.30; Ta 0.01 1.80 -2.30; Al 1.63 -2.54 0.00; Al -1.49 2.67 0.00; Al 3.07 -0.01 0.00; Al -3.10 0.23 0.00", "strain energy of the fixed cell, eV": 0.09}}}, "run_times": ["r²SCAN relaxation of the perfect supercell, in our DFT code (128 atoms): 80 s on 16 vCPUs (AMD EPYC).", "r²SCAN single points at the full cutoff, on the fine mesh with a search for lower electronic states, and on the coarse mesh, in our DFT code (128 atoms): 468 s on 32 vCPUs (AMD EPYC).", "single points in PBEsol, RPBE, optB86b-vdW, in our DFT code (128 atoms): 204 s on 8 vCPUs (AMD EPYC).", "relaxations of a reference crystal or molecule in each functional, in our DFT code, 10 runs (1 to 8 atoms): 4 to 43 s each on 8 vCPUs (AMD EPYC, Intel Xeon).", "a search for single sites' forms with the learned potential PET-OMat-S 1.0, which only proposes structures, 2 runs (128 atoms): 81 to 86 s each on 4 vCPUs (AMD EPYC).", "r²SCAN relaxations of one site, in our DFT code, 2 runs (128 atoms): 123 to 212 s each on 8 vCPUs (AMD EPYC 9755).", "r²SCAN single points at the full cutoff, on the fine mesh with a search for lower electronic states, and on the coarse mesh, in our DFT code, 8 runs (128 to 129 atoms): 30 to 45 s each on one H100.", "single points in PBEsol, RPBE, optB86b-vdW, in our DFT code, 3 runs (128 to 129 atoms): 11 to 33 s each on one H100.", "a search for forms and paths with the learned potential PET-OMat-S 1.0, which only proposes structures, 2 runs (129 atoms): 1,125 to 1,211 s each on 8 vCPUs (Intel Xeon).", "a stretch of the search for the lowest path, which is many r²SCAN relaxations and elastic bands, in our DFT code (129 atoms): 1,173 s on one H100."]}